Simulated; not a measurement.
{"title": "The binding of C–H pairs in RuAl", "host": {"structure": "CsCl type", "space_group": "Pm-3m (221)", "sites_in_the_supercell": 108, "its_shortest_side_Å": 12.7}, "method": "Plane-wave PAW DFT in VASP 6.6.1, at 0 K and with no zero-point energy, in one periodic supercell of the ideal crystal. The learned potential PET-MAD proposed starts, and r²SCAN relaxed them. PBEsol and RPBE are single points on those structures, scaled to each one's own volume, and might themselves prefer others. All three share r²SCAN's corrections for a denser k-mesh and for elastic images. Relaxations were at a fixed lattice, at 420 eV on a 2×2×2 Γ-centred mesh. The pairs' began shaken, and any symmetry that they nearly ended with was then made exact. The guests' values are from final single points at 500 eV, on a 4×4×4 Γ-centred mesh, with Gaussian smearing of 0.2 eV extrapolated to none. The denser mesh is 5×5×5 Γ-centred, with r²SCAN's density held, so VASP warns of its stress and forces, which aren't used. The potential relaxed 56 placings of the pair, and r²SCAN 6 of those: the nearest few, and the potential's lowest. So a lower form, or a bound one further apart, can have been missed. Sites are compared without the correction for images, in the limit where the host is rich in Ru, and another composition can favour another site. No run with a guest had spin.", "definitions": "A binding energy is the total energy of the two lone guests' cells, less that of the pair's cell and the perfect one, so it's positive where they attract. It's corrected for each cell's elastic energy with its periodic images, by point dipoles in an anisotropic continuum, from r²SCAN's stresses and stiffness in all three methods. Each guest is on the site that r²SCAN found lowest for it alone, of those listed as tried, and may shift in a pair. Only the lowest place of each sort is given, and another, such as a second kind of void, can lie within 0.03 eV. The host lacks only the atoms that the guests replace. No further vacancy, antisite or third guest takes part, and nothing precipitates, though any of those may lie far lower. Spins are collinear, with no spin–orbit coupling. A relaxation volume is that by which the free crystal would swell, and a moment is that in the atom's own sphere. A guest's neighbours are the host's atoms up to 0.35 Å beyond its nearest. A lone guest's offset of under 0.1 Å from its site may only be left from a shaken start.", "lab_check": "Pairs in compounds haven't been checked against measurements.", "known_errors": "The cell's size is probably the largest error. Going from 108 to 256 atoms moved r²SCAN's binding energy of the closest pair by 0.004 eV (2%) for Al–Al in Cu and 0.005 (10%) for Cu–Cu in Al, but by 0.08 (48%) for Ti–O in Al, whose greatest fell by 0.06 (60%). So one of under about 0.1 eV may be the cell's, even where the methods agree. Relaxing at the coarser settings can leave 0.02 eV, which is 20% of a weak binding of 0.1 eV. In five cases, denser meshes moved r²SCAN's by up to 0.024 eV (at most 14% of a case's largest), and the other two methods', with the shared correction, by up to 0.04 (at most 42%). In two, a higher cutoff with harder datasets moved them by up to 0.008 eV (5%). Those tests moved a lone guest's relaxation volume by up to 1.3 Å³ (20%). A harder search with the same potential, from another seed, found no lower pair in 6 of 6 cases. All these tests were in Al or Cu, but for one of the self-consistent mesh in Mo. Halving the smearing moves a binding energy by 0.005 eV on average (5% of a weak one), and by up to 0.025. No second code has repeated these values.", "host's_volume_per_atom_Å³": {"r²SCAN": 13.27, "PBEsol": 13.19, "RPBE": 13.78}, "lone_guests_in_r²SCAN": {"C": {"site": "between the sites", "other_sites_tried_eV_above_it": {"off-centre in a vacancy of Al": 1.33, "off-centre in a vacancy of Ru": 1.78}, "neighbours_Å": "2 Al at 1.93, 4 Ru at 2.02", "Bader_charge": -1.53, "relaxation_volume_Å³": 8.6, "principal_elastic_dipoles_eV": [8.6, 8.6, 18.6]}, "H": {"site": "between the sites", "other_sites_tried_eV_above_it": {"off-centre in a vacancy of Al": 2.38, "off-centre in a vacancy of Ru": 1.25}, "neighbours_Å": "2 Ru at 1.67, 2 Al at 1.84", "Bader_charge": -0.52, "relaxation_volume_Å³": 3.1, "principal_elastic_dipoles_eV": [3.9, 4.2, 4.7]}}, "pairs": [{"distance_Å": 1.99, "binding_energy_eV": {"r²SCAN": -0.699, "PBEsol": -0.654, "RPBE": -0.649}, "of_which_the_corrections_eV": {"for_images": 0.015, "to_the_densest_mesh": -0.008}, "r²SCAN": {"shared_neighbours": 3, "change_in_relaxation_volume_Å³": 0.0, "host's_largest_move_Å": 0.46, "C": {"neighbours_Å": "1 Al at 1.92, 1 Al at 1.95, 2 Ru at 1.98, 2 Ru at 2.10", "Bader_charge": -1.48}, "H": {"neighbours_Å": "1 Al at 1.71, 2 Ru at 1.77, 1 Al at 1.92", "Bader_charge": -0.46}}}, {"distance_Å": 2.37, "binding_energy_eV": {"r²SCAN": -0.034, "PBEsol": -0.028, "RPBE": -0.024}, "of_which_the_corrections_eV": {"for_images": 0.017, "to_the_densest_mesh": -0.009}, "r²SCAN": {"shared_neighbours": 2, "change_in_relaxation_volume_Å³": 0.0, "host's_largest_move_Å": 0.45, "C": {"neighbours_Å": "2 Al at 1.93, 2 Ru at 1.99, 1 Ru at 2.05, 1 Ru at 2.10", "Bader_charge": -1.51}, "H": {"neighbours_Å": "1 Ru at 1.64, 1 Ru at 1.69, 1 Al at 1.89, 1 Al at 1.96", "Bader_charge": -0.45}}}, {"distance_Å": 2.84, "binding_energy_eV": {"r²SCAN": -0.045, "PBEsol": -0.055, "RPBE": -0.044}, "of_which_the_corrections_eV": {"for_images": 0.013, "to_the_densest_mesh": -0.008}, "r²SCAN": {"shared_neighbours": 1, "change_in_relaxation_volume_Å³": 0.0, "host's_largest_move_Å": 0.45, "C": {"neighbours_Å": "1 Al at 1.92, 1 Al at 1.93, 2 Ru at 2.01, 2 Ru at 2.05", "Bader_charge": -1.54}, "H": {"neighbours_Å": "2 Ru at 1.68, 1 Al at 1.79, 1 Al at 1.82", "Bader_charge": -0.53}}}, {"distance_Å": 3.1, "binding_energy_eV": {"r²SCAN": -0.018, "PBEsol": -0.019, "RPBE": -0.015}, "of_which_the_corrections_eV": {"for_images": 0.021, "to_the_densest_mesh": -0.009}, "r²SCAN": {"shared_neighbours": 1, "change_in_relaxation_volume_Å³": 0.1, "host's_largest_move_Å": 0.44, "C": {"neighbours_Å": "2 Al at 1.93, 1 Ru at 2.00, 1 Ru at 2.01, 1 Ru at 2.02, 1 Ru at 2.05", "Bader_charge": -1.52}, "H": {"neighbours_Å": "1 Ru at 1.67, 1 Ru at 1.69, 2 Al at 1.85", "Bader_charge": -0.51}}}, {"distance_Å": 3.38, "binding_energy_eV": {"r²SCAN": -0.023, "PBEsol": -0.024, "RPBE": -0.018}, "of_which_the_corrections_eV": {"for_images": 0.019, "to_the_densest_mesh": -0.009}, "r²SCAN": {"shared_neighbours": 1, "change_in_relaxation_volume_Å³": 0.1, "host's_largest_move_Å": 0.44, "C": {"neighbours_Å": "2 Al at 1.93, 1 Ru at 2.00, 1 Ru at 2.02, 1 Ru at 2.03, 1 Ru at 2.04", "Bader_charge": -1.53}, "H": {"neighbours_Å": "1 Ru at 1.67, 1 Ru at 1.68, 1 Al at 1.85, 1 Al at 1.86", "Bader_charge": -0.52}}}, {"distance_Å": 3.72, "binding_energy_eV": {"r²SCAN": 0.01, "PBEsol": 0.011, "RPBE": 0.01}, "of_which_the_corrections_eV": {"for_images": 0.023, "to_the_densest_mesh": -0.008}, "r²SCAN": {"shared_neighbours": 0, "change_in_relaxation_volume_Å³": -0.1, "host's_largest_move_Å": 0.43, "C": {"neighbours_Å": "2 Al at 1.93, 2 Ru at 2.02, 2 Ru at 2.03", "Bader_charge": -1.53}, "H": {"neighbours_Å": "2 Ru at 1.68, 2 Al at 1.83", "Bader_charge": -0.52}}}], "greatest_binding_energy_of_these_eV": {"r²SCAN": 0.01, "PBEsol": 0.011, "RPBE": 0.01}, "the_methods'_agreement": {"the_closest_form": "repels in r²SCAN, PBEsol and RPBE", "each_method's_lowest_form": "is within 0.02 eV of no binding in r²SCAN, PBEsol and RPBE", "methods_that_prefer_another_form_than_r²SCAN's_by_over_0.02_eV": "none"}, "atoms_near_r²SCAN's_lowest_pair_Å": "C 0.00 0.00 0.00; H -3.72 0.00 0.00; Ru -4.44 0.00 -1.52; Ru -4.44 0.00 1.52; Al -2.94 1.65 0.00; Al -2.94 -1.65 0.00; Al 0.01 -1.93 0.00; Al 0.01 1.93 0.00; Ru 1.43 0.00 -1.43; Ru 1.43 0.00 1.43; Ru -1.43 0.00 1.43; Ru -1.43 0.00 -1.43; Al -5.96 1.50 0.00; Al -5.96 -1.50 0.00; Al 0.01 1.52 2.99; Al 0.01 -1.52 2.99; Al 0.01 1.52 -2.99; Al 0.01 -1.52 -2.99; Al 2.99 1.53 0.00; Al 2.99 -1.53 0.00", "run_times": ["a reference's energy against its size, by r²SCAN in VASP, 3 runs (2 to 4 atoms): 88 to 187 s each on 32 vCPUs (AMD EPYC).", "a reference's energy against its size, by PBEsol in VASP (2 atoms): 73 s on 32 vCPUs (AMD EPYC).", "a reference's energy against its size, by RPBE in VASP (2 atoms): 58 s on 32 vCPUs (Intel Xeon).", "a relaxation by r²SCAN at the quick settings, in VASP, 21 runs (108 to 110 atoms): 2,196 to 8,476 s each on 32 vCPUs (AMD EPYC, Intel Xeon).", "the strained host, for its stiffness, by r²SCAN in VASP, 6 runs (2 atoms): 704 to 907 s each on 32 vCPUs (AMD EPYC, Intel Xeon).", "tests of the perfect cell for a distortion and a moment, by r²SCAN in VASP (108 atoms): 12,940 s on 32 vCPUs (AMD EPYC).", "a single point by r²SCAN at the final settings, and on a denser mesh with its density held, in VASP, 14 runs (108 to 110 atoms): 2,471 to 20,540 s each on 32 vCPUs (AMD EPYC, Intel Xeon).", "a search with the learned potential PET-MAD, 13 runs: 26 to 244 s each on 8 vCPUs (AMD EPYC, Intel Xeon).", "a single point by PBEsol at the final settings, in VASP, 9 runs (108 to 110 atoms): 596 to 5,811 s each on 32 vCPUs (AMD EPYC, Intel Xeon).", "a single point by RPBE at the final settings, in VASP, 9 runs (108 to 110 atoms): 871 to 5,298 s each on 32 vCPUs (AMD EPYC, Intel Xeon)."]}